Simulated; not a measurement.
{"formula": "CmP5", "space_group": "P2_1/m", "property": "effective masses", "method": {"name": "r²SCAN without spin–orbit coupling or phonons, as the bare bands' conductivity masses, averaged over each edge's carriers at 300 K", "program": "The DFT code and BoltzTraP2 26.3.1", "known_error": "We have no test on magnets or on f bands, whose masses depend strongly on the functional."}, "notes": ["A carrier's mass is the harmonic mean over directions.", "The distance to the next band is the least at one k-point, among the states within 0.1 eV of the edge.", "The moments are held in their order, which a real crystal may have lost at 300 K. Another order, even of nearly the same energy, can halve or double a heavy mass.", "In reality an actinide's 5f bands are much changed by spin–orbit coupling and by correlation, which are left out, so the figures for any edge that is made of them are only a rough guide.", "The remaining notes are on the crystal's structure and ground state.", "Nearly all the compounds of Cm from which the hull is built are copies of like elements' compounds, so a missing competing phase is likelier than usual.", "r²SCAN can choose the wrong magnetic order, or give one to a crystal that really has none."], "caution": "Some of these results are doubtful; see the notes after them.", "values": {"electron_mass_mₑ": 0.71, "electron_masses_by_direction_mₑ": {"at 11° from [101]": 0.5, "at 7° from [10−1]": 0.73, "along b": 1.1}, "electron_density_of_states_mass_mₑ": 1.1, "effective_density_of_conduction_states_at_300_K_per_cm3": 2.9e+19, "distance_to_the_next_conduction_band_of_its_spin_eV": 0.63, "hole_mass_mₑ": 0.99, "hole_masses_by_direction_mₑ": {"at 10° from a": 0.7, "along b": 0.71, "at 10° from the normal to the ab plane": 5.2}, "hole_density_of_states_mass_mₑ": 1.6, "effective_density_of_valence_states_at_300_K_per_cm3": 4.9e+19, "distance_to_the_next_valence_band_of_its_spin_eV": 0.14}, "structure": {"cell": {"a": 5.006, "b": 9.5, "c": 5.415, "beta": 102.45}, "sites": [["Cm", "2e", 0.0088, 0.25, 0.3508], ["P", "2e", 0.287, 0.25, 0.901], ["P", "4f", 0.2913, 0.5307, 0.402], ["P", "4f", 0.3843, 0.591, 0.0452]], "relaxed_in": "r²SCAN", "starting_structure": "a guess, made by putting other elements into another crystal's structure, with its cell estimated from like compounds, by learned potentials and a fit to DFT's volumes"}, "ground_state": {"method": "r²SCAN", "program": "dft", "energy_above_hull_meV_per_atom": 0, "magnetic_order": "antiferromagnetic"}, "notes_on_the_results": {"notes": ["The gap of these bands, 0.33 eV, is well under HSE06's, 0.60, so their edges may be other states than the real ones, or have other shapes.", "The magnetic cell is twice as large as the crystal's primitive cell. That folds the bands, so the next band can be the same one, brought from another wavevector.", "The remaining notes are on the crystal's structure and ground state.", "In r²SCAN, a gap as narrow as this crystal's is often half the real one, or less."]}, "run_times": {"this_property": ["r²SCAN single point with band energies, 7 runs (24 atoms, 90 k-points, spin-polarised): from 27 s (bands at 19 k-points) to 4.1 min (bands at 320 k-points) on 16 vCPUs, summing to 14 min.", "BoltzTraP2, band interpolation and Boltzmann transport (24 atoms, 8 bands, 532 irreducible k-points): 16 s on 4 vCPUs (AMD EPYC).", "Together these used 3.7 vCPU-hours."]}}